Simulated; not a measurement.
{"series": "Wet etching by H₂O₂ with F⁻, as an oxidant, with 3 further water molecules: A bond at a corner of a ten-atom cage cut from silicon and capped with H, as on a (111) face", "what_changes": "the centre's groups", "about": "These values are gathered from the members' own records, and the series may have further members that aren't given here. A pair of members is compared in the methods that have both. The methods disagree on it if two put it in opposite orders, each by more than any stated margin, and it's otherwise too close to tell if one is within that margin. Signs are counted likewise. A percentage is null where the mean size is within the margin. Agreement between methods doesn't show that they're right.", "quantities": [{"quantity": "the free-energy barrier at 25 °C, in kJ/mol, as the largest rise from the separate reactants, their complex or an intermediate", "methods_and_checks": ["Each cluster is a free molecule, whose name gives the bond that breaks after a dash, or as atoms 1 and 2 of its SMILES, and one step's rate isn't a film's etch rate. The functionals' values are def2-TZVPD single points by PySCF 2.15.1, in SMD water unless another continuum is named, on B3LYP-D4's structures, which a learned potential proposed, and with B3LYP-D4's vibrations. Any CCSD(T) is Psi4 1.11's DLPNO, with MP2's correction to the basis limit and ωB97M-V's solvation. The separate reactants are the cluster alone, and the etchant with its waters, each at 1 mol/L but for water, which is pure. Every method's barrier is along the path whose top is the lowest found by ωB97M-V, though it may start from a minimum beside that path, and every method's highest free energy is on that same path, which needn't be the lowest by the other methods. These calculations missed their check against measurements. ωB97M-V's barriers are 13 kJ/mol (17%) off on average for molecules in water, and order 49 of 53 clearly different pairs rightly, but its differences are about as far off as the measured ones are large. Against films' etch rates it's 27 kJ/mol (30%) off for Si, Ge and their compounds, and 44 (54%) too low for metals' oxides. It orders only 24 of 35 clear pairs of films rightly, and wrongly makes nitride faster than silica in dilute HF, and Ge slower than Si in H₂O₂.", "In our oxidations by peroxides, ωB97M-V is on average 14 kJ/mol (about 12% of the barrier) above CCSD(T) at 100 highest saddles whose O–O is over 1.7 Å, by up to 49, but on average level with it at 292 shorter ones. So a barrier with a long O–O is probably too high, and its choice between two mechanisms with unlike O–O lengths is unreliable.", "The products' complex is the lowest oxidised form that was found, which may lie further steps beyond the last saddle.", "The etchant's parts start together, and the cost of bringing them together from a dilute bath is left out."], "members": [{"member": "SiH–Si at a corner of a ten-atom cage cut from silicon and capped with H, as on a (111) face", "note": "Oxidation in several steps. Its zero leaves out the coming together of F⁻ and H₂O₂ from a dilute bath, whose free energy is −6 kJ/mol by ωB97M-V at 1 mol/L, from three waters round each.", "ωB97M-V": 119.9, "PBE0-D3(BJ)": 109.3, "LC-ωPBE-D3(BJ)": 150.6, "ωB97M-V in C-PCM": 110.6}, {"member": "Si(OH)–Si at a corner of a ten-atom cage cut from silicon and capped with H, as on a (111) face", "note": "Oxidation in several steps. Its zero leaves out the coming together of F⁻ and H₂O₂ from a dilute bath, whose free energy is −6 kJ/mol by ωB97M-V at 1 mol/L, from three waters round each.", "ωB97M-V": 91.1, "PBE0-D3(BJ)": 77.9, "r²SCAN-D4": 63.1, "LC-ωPBE-D3(BJ)": 117.5, "ωB97M-V in C-PCM": 77.1}, {"member": "SiF–Si at a corner of a ten-atom cage cut from silicon and capped with H, as on a (111) face", "note": "Oxidation in several steps. Its zero leaves out the coming together of F⁻ and H₂O₂ from a dilute bath, whose free energy is −6 kJ/mol by ωB97M-V at 1 mol/L, from three waters round each.", "ωB97M-V": 89.1, "PBE0-D3(BJ)": 83.8, "r²SCAN-D4": 72.8, "LC-ωPBE-D3(BJ)": 110.2, "ωB97M-V in C-PCM": 83.1}]}, {"quantity": "the path's highest free energy above the separate reactants at 25 °C, in kJ/mol", "methods_and_checks": ["Each cluster is a free molecule, whose name gives the bond that breaks after a dash, or as atoms 1 and 2 of its SMILES, and one step's rate isn't a film's etch rate. The functionals' values are def2-TZVPD single points by PySCF 2.15.1, in SMD water unless another continuum is named, on B3LYP-D4's structures, which a learned potential proposed, and with B3LYP-D4's vibrations. Any CCSD(T) is Psi4 1.11's DLPNO, with MP2's correction to the basis limit and ωB97M-V's solvation. The separate reactants are the cluster alone, and the etchant with its waters, each at 1 mol/L but for water, which is pure. Every method's barrier is along the path whose top is the lowest found by ωB97M-V, though it may start from a minimum beside that path, and every method's highest free energy is on that same path, which needn't be the lowest by the other methods. These calculations missed their check against measurements. ωB97M-V's barriers are 13 kJ/mol (17%) off on average for molecules in water, and order 49 of 53 clearly different pairs rightly, but its differences are about as far off as the measured ones are large. Against films' etch rates it's 27 kJ/mol (30%) off for Si, Ge and their compounds, and 44 (54%) too low for metals' oxides. It orders only 24 of 35 clear pairs of films rightly, and wrongly makes nitride faster than silica in dilute HF, and Ge slower than Si in H₂O₂.", "In our oxidations by peroxides, ωB97M-V is on average 14 kJ/mol (about 12% of the barrier) above CCSD(T) at 100 highest saddles whose O–O is over 1.7 Å, by up to 49, but on average level with it at 292 shorter ones. So a barrier with a long O–O is probably too high, and its choice between two mechanisms with unlike O–O lengths is unreliable.", "The products' complex is the lowest oxidised form that was found, which may lie further steps beyond the last saddle.", "The etchant's parts start together, and the cost of bringing them together from a dilute bath is left out."], "members": [{"member": "SiH–Si at a corner of a ten-atom cage cut from silicon and capped with H, as on a (111) face", "ωB97M-V": 119.9, "PBE0-D3(BJ)": 109.3, "LC-ωPBE-D3(BJ)": 150.6, "ωB97M-V in C-PCM": 110.6}, {"member": "Si(OH)–Si at a corner of a ten-atom cage cut from silicon and capped with H, as on a (111) face", "ωB97M-V": 91.1, "PBE0-D3(BJ)": 77.9, "r²SCAN-D4": 63.1, "LC-ωPBE-D3(BJ)": 117.5, "ωB97M-V in C-PCM": 77.1}, {"member": "SiF–Si at a corner of a ten-atom cage cut from silicon and capped with H, as on a (111) face", "ωB97M-V": 89.1, "PBE0-D3(BJ)": 83.8, "r²SCAN-D4": 72.8, "LC-ωPBE-D3(BJ)": 110.2, "ωB97M-V in C-PCM": 83.1}]}]}